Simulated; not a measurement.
{"series": "Paramagnetic Ta on a cation's site, where that cation's formal charge and the defect's charge add to +3, with S = 1", "what_changes": "the host or the site, and with them perhaps the atom that holds the spin", "about": "These values are gathered from the members' own records, and the series may have further members that aren't given here. A pair of members is compared in the methods that have both. The methods disagree on it if two put it in opposite orders, each by more than any stated margin, and it's otherwise too close to tell if one is within that margin. Signs are counted likewise. A percentage is null where the mean size is within the margin. Agreement between methods doesn't show that they're right.", "quantities": [{"quantity": "the isotropic hyperfine coupling of ¹⁸¹Ta, in MHz", "methods_and_checks": ["These are calculated by DFT in VASP, in HSE06, a dielectric-dependent PBE0, r²SCAN and PBEsol, all at HSE06's static structure, with no spin–orbit coupling. Even in the hybrids, a small isotropic part can be off by tens of per cent or more for that reason, as each record's tests on radicals show. Each cell has one k-point. For the same spin density a coupling goes as 1/S. Against measured couplings, HSE06's median error in size was 7% for nuclei other than transition-metal guests' own, which passed our check, and 39% for those, which missed it: d³ and d⁵ ions were too small, and the d⁷ and d⁸ ions of Co, Ni and Cu too large."], "members": [{"member": "Ta_Al(0) in wurtzite AlN", "note": "the PAW file's error in its metal's a is large", "HSE06": -318.0, "DD-PBE0": -393.0, "PBEsol": -195.0}, {"member": "Ta_Al(0) in α-Al₂O₃", "note": "the PAW file's error in its metal's a is large", "HSE06": -485.0, "DD-PBE0": -618.0, "PBEsol": -327.0}, {"member": "Ta_Ga(0) in zinc-blende GaAs", "note": "the PAW file's error in its metal's a is large", "HSE06": -132.0, "DD-PBE0": -160.0, "PBEsol": -57.5}, {"member": "Ta_Ga(0) in zinc-blende GaP", "note": "the PAW file's error in its metal's a is large", "HSE06": -145.0, "DD-PBE0": -181.0, "PBEsol": -77.6}, {"member": "Ta_Hf(-1) in Hf₀.₅Zr₀.₅O₂ in hafnia's polar orthorhombic form, with Hf and Zr in alternate (001) planes", "note": "a small coupling of Zr is rough; the PAW file's error in its metal's a is large", "HSE06": -433.0, "DD-PBE0": -485.0, "PBEsol": -233.0}, {"member": "Ta_Hf(-1) in monoclinic HfO₂", "note": "the PAW file's error in its metal's a is large", "HSE06": -431.0, "DD-PBE0": -495.0, "PBEsol": -236.0}, {"member": "Ta_Hf(-1) in polar orthorhombic HfO₂", "note": "its own record has a further note; the PAW file's error in its metal's a is large", "HSE06": -461.0, "DD-PBE0": -522.0, "PBEsol": -261.0}, {"member": "Ta_In(0) in zinc-blende InP", "note": "the PAW file's error in its metal's a is large", "HSE06": -146.0, "DD-PBE0": -178.0, "PBEsol": -74.0}], "agreement": {"margin": 1.0, "all methods": {"on_each_member's_sign": {"agree": 8, "disagree": 0}, "on_each_pair's_order": {"agree": 26, "disagree": 1, "too_close_to_tell": 1}}, "DD-PBE0 against HSE06": {"on_each_member's_sign": {"agree": 8, "disagree": 0}, "on_each_pair's_order": {"agree": 26, "disagree": 1, "too_close_to_tell": 1}, "mean_difference": -60.1, "mean_absolute_difference_as_percent_of_the_mean_size": 18.9, "mean_absolute_difference_in_changes_between_members_as_percent_of_their_mean_size": 20.8}, "PBEsol against HSE06": {"on_each_member's_sign": {"agree": 8, "disagree": 0}, "on_each_pair's_order": {"agree": 26, "disagree": 1, "too_close_to_tell": 1}, "mean_difference": 136.0, "mean_absolute_difference_as_percent_of_the_mean_size": 42.7, "mean_absolute_difference_in_changes_between_members_as_percent_of_their_mean_size": 39.1}}}, {"quantity": "the net spin in the space that is nearer to the guest than to any other atom, in electrons", "methods_and_checks": ["These are calculated by DFT in VASP, in HSE06, a dielectric-dependent PBE0, r²SCAN and PBEsol, all at HSE06's static structure, with no spin–orbit coupling. Even in the hybrids, a small isotropic part can be off by tens of per cent or more for that reason, as each record's tests on radicals show. Each cell has one k-point. For the same spin density a coupling goes as 1/S. Against measured couplings, HSE06's median error in size was 7% for nuclei other than transition-metal guests' own, which passed our check, and 39% for those, which missed it: d³ and d⁵ ions were too small, and the d⁷ and d⁸ ions of Co, Ni and Cu too large."], "members": [{"member": "Ta_Al(0) in wurtzite AlN", "note": "the PAW file's error in its metal's a is large", "HSE06": 1.296, "DD-PBE0": 1.289, "r²SCAN": 1.275, "PBEsol": 1.155}, {"member": "Ta_Al(0) in α-Al₂O₃", "note": "the PAW file's error in its metal's a is large", "HSE06": 1.41, "DD-PBE0": 1.422, "r²SCAN": 1.401, "PBEsol": 1.338}, {"member": "Ta_Ga(0) in zinc-blende GaAs", "note": "the PAW file's error in its metal's a is large", "HSE06": 1.515, "DD-PBE0": 1.413, "r²SCAN": 1.459, "PBEsol": 1.32}, {"member": "Ta_Ga(0) in zinc-blende GaP", "note": "the PAW file's error in its metal's a is large", "HSE06": 1.383, "DD-PBE0": 1.298, "r²SCAN": 1.321, "PBEsol": 1.19}, {"member": "Ta_Hf(-1) in Hf₀.₅Zr₀.₅O₂ in hafnia's polar orthorhombic form, with Hf and Zr in alternate (001) planes", "note": "a small coupling of Zr is rough; the PAW file's error in its metal's a is large", "HSE06": 1.273, "DD-PBE0": 1.24, "r²SCAN": 1.192, "PBEsol": 1.026}, {"member": "Ta_Hf(-1) in monoclinic HfO₂", "note": "the PAW file's error in its metal's a is large", "HSE06": 1.278, "DD-PBE0": 1.259, "r²SCAN": 1.208, "PBEsol": 1.049}, {"member": "Ta_Hf(-1) in polar orthorhombic HfO₂", "note": "its own record has a further note; the PAW file's error in its metal's a is large", "HSE06": 1.336, "DD-PBE0": 1.314, "r²SCAN": 1.273, "PBEsol": 1.127}, {"member": "Ta_In(0) in zinc-blende InP", "note": "the PAW file's error in its metal's a is large", "HSE06": 1.393, "DD-PBE0": 1.299, "r²SCAN": 1.326, "PBEsol": 1.192}], "agreement": {"margin": 0.02, "all methods": {"on_each_member's_sign": {"agree": 8, "disagree": 0}, "on_each_pair's_order": {"agree": 18, "disagree": 1, "too_close_to_tell": 9}}, "DD-PBE0 against HSE06": {"on_each_member's_sign": {"agree": 8, "disagree": 0}, "on_each_pair's_order": {"agree": 19, "disagree": 0, "too_close_to_tell": 9}, "mean_difference": -0.0438, "mean_absolute_difference_as_percent_of_the_mean_size": 3.4, "mean_absolute_difference_in_changes_between_members_as_percent_of_their_mean_size": 53.6}, "r²SCAN against HSE06": {"on_each_member's_sign": {"agree": 8, "disagree": 0}, "on_each_pair's_order": {"agree": 23, "disagree": 0, "too_close_to_tell": 5}, "mean_difference": -0.0536, "mean_absolute_difference_as_percent_of_the_mean_size": 3.9, "mean_absolute_difference_in_changes_between_members_as_percent_of_their_mean_size": 29.1}, "PBEsol against HSE06": {"on_each_member's_sign": {"agree": 8, "disagree": 0}, "on_each_pair's_order": {"agree": 22, "disagree": 1, "too_close_to_tell": 5}, "mean_difference": -0.186, "mean_absolute_difference_as_percent_of_the_mean_size": 13.7, "mean_absolute_difference_in_changes_between_members_as_percent_of_their_mean_size": 63.9}}}]}